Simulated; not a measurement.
{"material": "Pm-3m LaPd₃(100) on Pbam PbZrO₃(001)", "family": "metals on semiconductors and insulators", "design": {"substrate": "PbZrO3", "film": "LaPd3", "fit": 1}, "method": "One abrupt interface between two stoichiometric slabs in vacuum, at 0 K, with the film strained to the substrate. Indices are on the axes of each space group's standard setting. Each crystal was relaxed beforehand in r²SCAN+rVV10 in VASP. The learned potential PET-MAD ranked its faces and endings, and with D3 chose the arrangement, and but for magnetic metals and some other magnets set the film's thinning and inner displacements and each slab's far face, which DFT holds as they are. r²SCAN+rVV10 in our DFT code (PAW, 480 eV, dipole correction) relaxed up to 6 Å on each side of the interface, and the same atoms of each slab alone, for up to three pairs of endings. The values are those of the pair with the highest work of separation less the cost of its two cuts, which is the potential's less what the bare slabs gain in DFT. Band edges are those of the unstrained bulk crystals in HSE06, plus any spin–orbit shift from r²SCAN in VASP, lined up by the atoms' potentials in each slab's middle, and followed to the interface along any field there.", "check_against_measurements": {"summary": "The barriers were compared with published measurements on 249 pairs, whatever face was measured and with a pair's two barriers related by its measured gap, and were 0.45 eV off for electrons and 0.53 for holes (root mean square), with the largest misses on wide gaps. Their differences between two substrates under one metal beat predicting none, though for electrons only narrowly without the gaps of over 5 eV, but those between two metals on one substrate didn't: they were 0.44 eV off against 0.38, though 70% of those measured at 0.2 eV or more had the right sign. The works were compared with those of 62 pairs, mostly from liquid drops on ceramics or glass and then raised by 28% (the median by which the solid metals' calculated surface energies exceed their liquids' measured surface tensions), and were 0.76 J/m² too high on average, most of all on nitrides, SiC and diamond, and their differences were worse than predicting none (1.04 against 0.54 J/m²). The dipole is unchecked. Where two metals' barriers were calculated to differ by 0.65 eV or more, the measured difference was typically a third of that, so a ranking of metals is the calculation's, and may not hold in real contacts. The 25 electron barriers that were calculated at 0.6 eV or less, with 1.5 eV or more for holes, were 0.5 eV too low on average. About a fifth of the library was added after this comparison: most of its magnets, ordered alloys and semimetals, every crystal of over 24 atoms, and those with Pr, Nd or a noble gas. Eleven electron barriers with those metals, seven of them Cr's, were then 0.77 eV off, or 0.43 without Cr on BN, which was 2.2 eV too low. Three more were stopped unfinished.", "properties": {"electron barrier": {"bar": "missed, with an error in a change of substrate of 0.63 eV, against a bar of 0.40 and 1.31 for predicting no change", "least_change_taken_as_resolved": "0.65 eV"}, "hole barrier": {"bar": "missed, with an error in a change of substrate of 0.80 eV, against a bar of 0.40 and 1.71 for predicting no change", "least_change_taken_as_resolved": "0.8 eV"}}, "failed": {"a barrier's change between two metals on one substrate": "an error of 0.44 eV, against a bar of 0.40 and 0.38 for predicting no change", "work of separation": "an error in a change of 1.04 J/m², against a bar of 0.45 and 0.54 for predicting no change"}}, "known_limit": "Against measurements of liquid metals on crystals with a gap, this method's works of separation did worse than predicting no change. They are those of ideal, clean faces, and can be many times the measured ones, above all on diamond, SiC and nitrides.", "warnings": ["Only those faces of PbZrO₃ that have small cells were tried, so it may have one of lower energy.", "Nothing tests how far the two crystals would react in time, or whether this interface could be grown. Other faces, endings or oxygen contents can give very different values."], "substrate": {"formula": "PbZrO3", "space_group": "Pbam", "lattice_lengths_A": [5.88, 11.804, 8.193], "face": "(001)", "cells_in_the_ending": 1, "outer_planes_before_relaxing": "O₄, Zr₄O₄ at 0.5 Å, Pb₄O₄ at 2.4 Å", "on_the_relaxed_bare_face": "each element's outermost atom lies at a depth of 0.0 Å for O, 0.4 Å for Zr and 2.2 Å for Pb", "hse06_gap_eV": 3.53, "r2scan_rvv10_gap_without_spin_orbit_coupling_eV": 3.12, "spin_orbit_coupling_included": true, "bare_ionisation_energy_eV": 5.81, "bare_electron_affinity_eV": 2.28}, "film": {"formula": "LaPd3", "space_group": "Pm-3m", "lattice_lengths_A": [4.184, 4.184, 4.184], "face": "(100)", "cells_in_the_ending": 1, "outer_planes_before_relaxing": "LaPd, Pd₂ at 2.1 Å", "on_the_relaxed_bare_face": "each element's outermost atom lies at a depth of 0.0 Å for La and 0.4 Å for Pd", "note": "The lattice lengths are the unstrained crystal's, and the bare levels the strained film's.", "bare_work_function_eV": 3.07}, "fit": "4 cells of LaPd₃(100) on 1 of PbZrO₃(001), with [011] along [100], in 69.4 Å² and 168 atoms; the film is strained by −0.2% and −0.6% in the plane and +0.5% along its normal", "values": {"electron_barrier_eV": 0.1, "hole_barrier_eV": 3.43, "work_of_separation_J_per_m2": 2.24, "shortest_distance_across_A": 2.53, "interface_dipole_eV": 0.69}, "standard_errors": {"work_of_separation_J_per_m2": 0.01, "electron_barrier_eV": 0.03, "hole_barrier_eV": 0.03, "interface_dipole_eV": 0.06, "shortest_distance_across_A": 0.03}, "definitions": {"electron_barrier_eV": "The substrate's conduction edge less the Fermi level.", "hole_barrier_eV": "The Fermi level less the substrate's valence edge.", "work_of_separation_J_per_m2": "The energy to part the interface into two relaxed slabs, with the film still strained.", "shortest_distance_across_A": "The shortest distance between an atom of the substrate and one of the film.", "interface_dipole_eV": "How far joining raises the film's levels against the substrate's, from where a common vacuum level puts them.", "standard_errors": "Rough allowances for tied endings, a field in a slab, charge in r²SCAN's bands or a semimetal's gap on the k-mesh. They aren't statistical, and leave out the method's own error."}, "search": ["the learned potential PET-MAD, with D3's dispersion, relaxed 48 placings of 6 pairs of endings, and has a work of separation of 2.52 J/m² for this one", "PbZrO₃ ends, before relaxing and in one cell of its face, in O₄, Zr₄O₄ at 0.5 Å, Pb₄O₄ at 2.4 Å", "LaPd₃ ends, before relaxing and in one cell of its face, in LaPd, Pd₂ at 2.1 Å"], "other_endings": ["in the same DFT with PbZrO₃ ending in Zr₄O₄, O₄ at 0.5 Å, Pb₄O₄ at 2.3 Å, which ranks 0.02 J/m² behind: electron barrier 0.04 eV, hole barrier 3.50 eV, dipole +0.81 eV and work of separation 2.23 J/m², with a bare ionisation energy of 5.76 eV for PbZrO₃ and La–O nearest across (its joined cell's furthest atom, of O, moved 0.50 Å; less sure, for a field in a slab)", "in the same DFT with PbZrO₃ ending in Pb₄O₄, Zr₄O₄ at 1.9 Å, O₄ at 2.3 Å, which ranks 0.37 J/m² behind: electron barrier 1.10 eV, hole barrier 2.43 eV, dipole +0.14 eV and work of separation 1.87 J/m², with a bare ionisation energy of 5.37 eV for PbZrO₃ and La–O nearest across (its joined cell's furthest atom, of Pd, moved 0.29 Å)", "another pair of endings ties with the first, in this ranking or in the potential's alone, so its values could have come first"], "bonding": "shortest distance across 2.53 Å (La–O, the film's atom first); contacts within 1.17 times their covalent radii and 0.7 Å of both atoms' shortest: La–O 17.3 per nm² at 2.53–3.18 Å, Pd–Zr 5.8 per nm² at 2.76–2.80 Å", "structure": {"cell_A": [[5.88, 0.0, 0.0], [0.0, 11.804, 0.0], [0.0, 0.0, 50.4]], "symbols": "Pb Pb Pb Pb O O O O O O O O Zr Zr Zr Zr O O O O Pb Pb Pb Pb O O O O O O O O Zr Zr Zr Zr O O O O Pb Pb Pb Pb O O O O O O O O Zr Zr Zr Zr O O O O Pb Pb Pb Pb O O O O O O O O Zr Zr Zr Zr O O O O Pb Pb Pb Pb O O O O O O O O Zr Zr Zr Zr O O O O Pb Pb Pb Pb O O O O O O O O Zr Zr Zr Zr O O O O Pd Pd La Pd Pd Pd La Pd Pd Pd La Pd Pd Pd La Pd Pd Pd La Pd Pd Pd La Pd Pd Pd La Pd Pd Pd La Pd Pd Pd La Pd Pd Pd La Pd Pd Pd La Pd Pd Pd La Pd", "substrate_atoms": 120, "positions_from_the_learned_potential_A": [[0.82, 1.59, 7.41], [4.79, 10.03, 7.75], [3.76, 4.32, 7.41], [1.85, 7.67, 7.76], [1.24, 9.85, 7.72], [4.61, 2.26, 7.88], [4.18, 7.85, 7.72], [1.67, 3.64, 7.88], [0.28, 0.32, 9.31], [3.23, 5.58, 9.31], [0.26, 6.09, 9.55], [3.19, 11.62, 9.54], [4.49, 7.27, 9.68], [1.43, 4.41, 9.82], [4.36, 1.49, 9.82], [1.54, 10.44, 9.68], [5.47, 9.19, 9.82], [0.03, 3.01, 10.32], [2.97, 2.89, 10.32], [2.53, 8.52, 9.82], [1.24, 1.54, 11.8], [4.63, 10.25, 11.82], [4.18, 4.36, 11.8], [1.69, 7.46, 11.82], [1.18, 10.56, 11.75], [4.71, 1.02, 11.83], [4.12, 7.15, 11.75], [1.77, 4.88, 11.83], [0.18, 2.82, 13.59], [5.7, 8.99, 13.59], [2.76, 8.72, 13.59], [3.12, 3.09, 13.59], [1.42, 4.43, 13.85], [4.46, 7.37, 13.85], [1.52, 10.34, 13.85], [4.36, 1.47, 13.85], [0.0, 5.9, 14.03], [2.94, 0.0, 14.03], [0.0, 0.0, 14.24], [2.94, 5.9, 14.24], [1.19, 1.45, 15.9], [4.69, 10.35, 15.9], [4.13, 4.45, 15.9], [1.75, 7.35, 15.9], [1.32, 9.95, 15.9], [4.56, 1.86, 15.9], [4.26, 7.76, 15.9], [1.62, 4.04, 15.9], [0.0, 0.0, 17.56], [2.94, 5.9, 17.56], [0.0, 5.9, 17.76], [2.94, 0.0, 17.76], [4.46, 7.37, 17.94], [1.42, 4.43, 17.94], [4.36, 1.47, 17.94], [1.52, 10.34, 17.94], [5.7, 8.99, 18.21], [0.18, 2.82, 18.21], [3.12, 3.09, 18.21], [2.76, 8.72, 18.21], [1.23, 1.52, 20.0], [4.65, 10.28, 20.0], [4.17, 4.38, 20.0], [1.71, 7.42, 20.0], [1.18, 10.69, 20.0], [4.7, 1.11, 20.0], [4.12, 7.01, 20.0], [1.76, 4.79, 20.0], [0.18, 2.82, 21.78], [5.7, 8.99, 21.78], [2.76, 8.72, 21.78], [3.12, 3.09, 21.78], [1.42, 4.43, 22.05], [4.46, 7.37, 22.05], [1.52, 10.34, 22.05], [4.36, 1.47, 22.05], [0.0, 5.9, 22.23], [2.94, 0.0, 22.23], [0.0, 0.0, 22.43], [2.94, 5.9, 22.43], [1.19, 1.45, 24.09], [4.69, 10.35, 24.09], [4.13, 4.45, 24.09], [1.75, 7.35, 24.09], [1.32, 9.95, 24.09], [4.56, 1.86, 24.09], [4.26, 7.76, 24.09], [1.62, 4.04, 24.09], [0.0, 0.0, 25.75], [2.94, 5.9, 25.75], [5.86, 5.88, 26.07], [2.93, 0.02, 26.06], [4.46, 7.39, 26.11], [1.43, 4.42, 26.12], [4.37, 1.49, 26.12], [1.52, 10.32, 26.12], [5.72, 8.97, 26.42], [0.2, 2.8, 26.42], [3.14, 3.1, 26.41], [2.78, 8.73, 26.42], [1.24, 1.47, 28.15], [4.65, 10.33, 28.16], [4.19, 4.47, 28.13], [1.71, 7.39, 28.16], [1.16, 10.68, 28.19], [4.74, 1.14, 28.19], [4.09, 7.02, 28.19], [1.8, 4.75, 28.19], [0.1, 2.91, 30.21], [5.63, 9.05, 30.15], [2.68, 8.64, 30.14], [3.03, 2.98, 30.24], [1.48, 4.44, 30.24], [4.43, 7.37, 30.24], [1.49, 10.34, 30.24], [4.42, 1.46, 30.24], [0.08, 5.98, 30.37], [3.03, 11.72, 30.37], [0.09, 0.06, 30.58], [3.03, 5.83, 30.58], [2.96, 11.8, 42.99], [2.95, 2.95, 42.99], [1.49, 1.47, 41.05], [4.43, 1.47, 40.95], [2.96, 11.8, 38.89], [2.96, 2.95, 38.89], [1.49, 1.46, 36.82], [4.43, 1.47, 36.82], [2.96, 11.8, 34.71], [2.96, 2.95, 34.75], [1.47, 1.45, 32.28], [4.42, 1.52, 33.01], [2.96, 5.9, 42.99], [2.95, 8.85, 42.99], [1.49, 7.37, 41.05], [4.43, 7.38, 40.95], [2.96, 5.9, 38.89], [2.96, 8.85, 38.89], [1.49, 7.37, 36.82], [4.43, 7.37, 36.82], [2.97, 5.9, 34.7], [2.97, 8.85, 34.75], [1.53, 7.32, 32.3], [4.45, 7.44, 32.99], [0.02, 2.95, 42.99], [0.01, 5.9, 42.99], [4.43, 4.42, 41.05], [1.49, 4.42, 40.95], [0.02, 2.95, 38.89], [0.02, 5.9, 38.89], [4.43, 4.42, 36.82], [1.49, 4.42, 36.81], [0.02, 2.94, 34.75], [0.01, 5.9, 34.71], [4.4, 4.46, 32.28], [1.47, 4.38, 33.01], [0.02, 8.85, 42.99], [0.01, 11.8, 42.99], [4.43, 10.32, 41.05], [1.49, 10.33, 40.95], [0.02, 8.85, 38.89], [0.02, 11.8, 38.89], [4.43, 10.33, 36.82], [1.49, 10.33, 36.82], [0.03, 8.85, 34.75], [0.03, 11.79, 34.7], [4.49, 10.39, 32.3], [1.52, 10.27, 32.99]], "relaxed_positions_A": [[0.82, 1.59, 7.41], [4.79, 10.03, 7.75], [3.76, 4.32, 7.41], [1.85, 7.67, 7.76], [1.24, 9.85, 7.72], [4.61, 2.26, 7.88], [4.18, 7.85, 7.72], [1.67, 3.64, 7.88], [0.28, 0.32, 9.31], [3.23, 5.58, 9.31], [0.26, 6.09, 9.55], [3.19, 11.62, 9.54], [4.49, 7.27, 9.68], [1.43, 4.41, 9.82], [4.36, 1.49, 9.82], [1.54, 10.44, 9.68], [5.47, 9.19, 9.82], [0.03, 3.01, 10.32], [2.97, 2.89, 10.32], [2.53, 8.52, 9.82], [1.24, 1.54, 11.8], [4.63, 10.25, 11.82], [4.18, 4.36, 11.8], [1.69, 7.46, 11.82], [1.18, 10.56, 11.75], [4.71, 1.02, 11.83], [4.12, 7.15, 11.75], [1.77, 4.88, 11.83], [0.18, 2.82, 13.59], [5.7, 8.99, 13.59], [2.76, 8.72, 13.59], [3.12, 3.09, 13.59], [1.42, 4.43, 13.85], [4.46, 7.37, 13.85], [1.52, 10.34, 13.85], [4.36, 1.47, 13.85], [0.0, 5.9, 14.03], [2.94, 0.0, 14.03], [0.0, 0.0, 14.24], [2.94, 5.9, 14.24], [1.19, 1.45, 15.9], [4.69, 10.35, 15.9], [4.13, 4.45, 15.9], [1.75, 7.35, 15.9], [1.32, 9.95, 15.9], [4.56, 1.86, 15.9], [4.26, 7.76, 15.9], [1.62, 4.04, 15.9], [0.0, 0.0, 17.56], [2.94, 5.9, 17.56], [0.0, 5.9, 17.76], [2.94, 0.0, 17.76], [4.46, 7.37, 17.94], [1.42, 4.43, 17.94], [4.36, 1.47, 17.94], [1.52, 10.34, 17.94], [5.7, 8.99, 18.21], [0.18, 2.82, 18.21], [3.12, 3.09, 18.21], [2.76, 8.72, 18.21], [1.23, 1.52, 20.0], [4.65, 10.28, 20.0], [4.17, 4.38, 20.0], [1.71, 7.42, 20.0], [1.18, 10.69, 20.0], [4.7, 1.11, 20.0], [4.12, 7.01, 20.0], [1.76, 4.79, 20.0], [0.18, 2.82, 21.78], [5.7, 8.99, 21.78], [2.76, 8.72, 21.78], [3.12, 3.09, 21.78], [1.42, 4.43, 22.05], [4.46, 7.37, 22.05], [1.52, 10.34, 22.05], [4.36, 1.47, 22.05], [0.0, 5.9, 22.23], [2.94, 0.0, 22.23], [0.0, 0.0, 22.43], [2.94, 5.9, 22.43], [1.19, 1.45, 24.09], [4.69, 10.35, 24.09], [4.13, 4.45, 24.09], [1.75, 7.35, 24.09], [1.32, 9.95, 24.09], [4.56, 1.86, 24.09], [4.26, 7.76, 24.09], [1.62, 4.04, 24.09], [0.0, 0.0, 25.75], [2.94, 5.9, 25.75], [5.86, 5.87, 26.04], [2.92, 0.04, 26.04], [4.46, 7.39, 26.13], [1.43, 4.4, 26.14], [4.37, 1.5, 26.14], [1.52, 10.32, 26.13], [5.73, 8.97, 26.38], [0.22, 2.78, 26.37], [3.16, 3.12, 26.37], [2.79, 8.74, 26.38], [1.26, 1.37, 28.19], [4.63, 10.35, 28.19], [4.2, 4.53, 28.19], [1.69, 7.36, 28.19], [1.17, 10.68, 28.19], [4.74, 1.14, 28.2], [4.11, 7.03, 28.19], [1.8, 4.76, 28.2], [-0.18, 3.18, 30.26], [5.57, 9.16, 30.17], [2.63, 8.55, 30.17], [2.76, 2.72, 30.27], [1.48, 4.42, 30.27], [4.47, 7.37, 30.27], [1.53, 10.34, 30.27], [4.42, 1.48, 30.27], [0.3, 6.18, 30.34], [3.24, 11.52, 30.34], [0.31, 0.28, 30.46], [3.25, 5.62, 30.46], [2.98, 11.81, 43.06], [2.97, 2.95, 43.06], [1.51, 1.47, 41.13], [4.45, 1.48, 41.03], [2.98, 11.8, 38.96], [2.97, 2.95, 38.97], [1.51, 1.47, 36.9], [4.44, 1.47, 36.9], [2.96, 11.8, 34.81], [2.97, 2.96, 34.82], [1.48, 1.46, 32.37], [4.43, 1.49, 33.07], [2.98, 5.9, 43.06], [2.97, 8.85, 43.06], [1.51, 7.38, 41.13], [4.45, 7.38, 41.03], [2.98, 5.9, 38.96], [2.97, 8.85, 38.97], [1.51, 7.38, 36.89], [4.45, 7.38, 36.9], [2.98, 5.92, 34.81], [2.99, 8.86, 34.82], [1.55, 7.33, 32.36], [4.46, 7.42, 33.04], [0.04, 2.95, 43.06], [0.03, 5.9, 43.06], [4.45, 4.43, 41.13], [1.51, 4.43, 41.03], [0.04, 2.95, 38.96], [0.03, 5.9, 38.97], [4.45, 4.43, 36.9], [1.5, 4.43, 36.9], [0.03, 2.94, 34.82], [0.02, 5.91, 34.81], [4.42, 4.44, 32.37], [1.49, 4.42, 33.07], [0.04, 8.86, 43.06], [0.03, 11.8, 43.06], [4.45, 10.33, 41.13], [1.51, 10.33, 41.03], [0.04, 8.85, 38.96], [0.03, 11.8, 38.97], [4.45, 10.33, 36.89], [1.51, 10.33, 36.9], [0.05, 8.85, 34.82], [0.04, 11.79, 34.81], [4.49, 10.37, 32.36], [1.52, 10.29, 33.04]], "largest_force_eV_per_A": 0.051}, "run_times": ["structure search with the learned potential PET-MAD and D3 (168 atoms): 558 s on 16 vCPUs (AMD EPYC).", "r²SCAN+rVV10 potentials and edges of a bulk crystal in our DFT code (40 atoms): 16 s on 16 vCPUs (Intel Xeon).", "HSE06 band edges of a bulk crystal in our DFT code (40 atoms): 50 s on 60 vCPUs (AMD EPYC).", "r²SCAN+rVV10 relaxation of a slab in our DFT code, 7 runs (48 to 168 atoms): 108 to 1,984 s each on 16 vCPUs (AMD EPYC, Intel Xeon).", "r²SCAN+rVV10 single point of a slab in our DFT code, 3 runs (168 atoms): 249 to 409 s each on 60 vCPUs (Intel Xeon).", "r²SCAN+rVV10 single point of a slab in our DFT code, 4 runs (48 to 120 atoms): 99 to 266 s each on 16 vCPUs (AMD EPYC, Intel Xeon)."]}